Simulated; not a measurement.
{"material": "amorphous Si₈₅Sc₁₅ oxide", "family": "silicate, aluminate and oxynitride glasses", "design": {"Al": 0, "Mg": 0, "Sr": 0, "La": 0, "Y": 0, "Sc": 15, "Ta": 0, "Ti": 0, "nitrogen": 0}, "nominal_atomic_percent": {"Si": 29.06, "Sc": 5.13, "O": 65.81}, "method": "One small cell of this glass, which a learned potential quenched from the melt. r²SCAN in the DFT code relaxed the atoms without spin, in a cell whose volume the potential had set, and HSE06 was run on the result. A gap lies between a cell's highest filled and lowest empty levels at Γ, so tail and defect states count. The formation energy is from the elements' crystals and O₂ and N₂ molecules, with no correction. The quench is many orders of magnitude faster than any real melt's, and the glass has no hydrogen or pores, so a deposited film may be denser or lighter. This composition may crystallise or unmix when it is really melted.", "check_against_measurements": "None of these values has been checked against measurements.", "atoms_in_the_cell": {"O": 52, "Sc": 4, "Si": 23}, "shows_crystalline_order": false, "formation_energy_ev_per_atom": -2.989, "r2scan_gap_ev": 4.737, "hse06_gap_ev": 6.051, "relaxation": {"converged": true, "steps": 13, "energy_change_ev": -0.129, "largest_force_left_ev_per_angstrom": 0.034}, "structure_from_the_learned_potential": {"cubic_cell_side_angstrom": 10.576, "positions_angstrom": {"O": [[5.309, 7.64, 1.904], [7.007, 9.673, 5.571], [6.206, 4.412, 9.121], [8.682, 4.908, 0.064], [8.795, 0.479, 2.006], [8.654, 2.829, 8.494], [6.316, 1.942, 8.699], [4.626, 9.323, 4.518], [8.158, 5.589, 7.306], [0.626, 3.341, 9.066], [4.891, 8.795, 10.173], [4.098, 3.069, 9.621], [5.234, 1.09, 5.444], [1.514, 6.455, 9.516], [5.04, 7.228, 8.042], [2.067, 7.449, 1.3], [4.106, 6.524, 3.975], [6.98, 9.462, 1.044], [8.143, 0.307, 7.611], [10.362, 1.302, 0.14], [2.863, 9.537, 2.599], [9.753, 7.27, 10.314], [5.689, 3.255, 4.14], [0.71, 8.939, 8.828], [0.58, 1.464, 2.685], [6.78, 6.713, 3.891], [1.421, 5.773, 3.997], [4.097, 2.926, 1.901], [2.107, 3.295, 4.691], [0.427, 5.433, 1.124], [6.515, 0.183, 3.283], [5.494, 5.081, 2.3], [2.441, 9.782, 0.065], [5.871, 9.68, 7.923], [7.291, 2.456, 6.224], [6.9, 7.11, 10.383], [8.938, 6.469, 2.331], [2.306, 8.198, 4.85], [2.51, 0.362, 4.691], [0.174, 4.381, 6.155], [2.976, 4.956, 0.588], [8.312, 8.802, 3.265], [10.279, 6.818, 7.662], [8.044, 8.165, 7.406], [1.61, 0.864, 8.84], [9.04, 7.044, 5.116], [2.594, 5.657, 6.042], [6.709, 2.939, 1.51], [0.394, 9.623, 1.597], [3.266, 9.369, 8.204], [2.09, 2.389, 0.454], [4.956, 3.308, 6.91]], "Sc": [[9.967, 4.327, 7.909], [6.674, 6.32, 8.623], [7.585, 3.356, 10.357], [2.295, 1.862, 3.465]], "Si": [[0.266, 7.419, 9.096], [8.303, 7.235, 3.637], [7.658, 10.004, 2.391], [0.996, 2.002, 9.852], [10.352, 0.586, 1.628], [9.516, 6.049, 0.855], [3.347, 3.378, 0.464], [6.044, 8.222, 0.574], [5.581, 3.492, 2.502], [2.014, 9.895, 9.087], [5.76, 2.604, 5.637], [8.905, 6.917, 6.728], [5.408, 6.506, 3.032], [5.83, 10.358, 4.692], [7.262, 9.589, 7.148], [7.656, 1.851, 7.704], [1.478, 4.647, 5.266], [1.918, 9.066, 1.396], [2.66, 6.618, 4.7], [4.718, 8.711, 8.56], [3.034, 9.512, 4.225], [1.787, 6.055, 0.517], [5.266, 3.22, 8.518]]}}, "structure_relaxed_by_dft": {"cubic_cell_side_angstrom": 10.576, "positions_angstrom": {"O": [[5.356, 7.684, 1.931], [6.918, 9.783, 5.544], [6.231, 4.409, 9.029], [8.705, 4.91, 0.045], [8.751, 0.524, 2.019], [8.606, 2.797, 8.416], [6.245, 1.933, 8.638], [4.55, 9.253, 4.558], [8.271, 5.637, 7.315], [0.571, 3.395, 9.119], [4.885, 8.837, 10.204], [4.054, 3.185, 9.532], [5.057, 1.133, 5.208], [1.528, 6.624, 9.516], [4.994, 7.255, 8.063], [2.093, 7.532, 1.347], [4.215, 6.341, 3.928], [7.088, 9.39, 0.977], [8.096, 0.277, 7.617], [10.396, 1.364, 0.219], [2.72, 9.679, 2.757], [9.713, 7.293, 10.258], [5.73, 3.308, 4.061], [0.672, 9.095, 8.965], [0.555, 1.401, 2.791], [6.837, 6.769, 3.927], [1.596, 5.435, 3.984], [4.229, 3.084, 1.768], [2.218, 3.026, 4.961], [0.442, 5.522, 1.08], [6.406, 0.069, 3.183], [5.77, 5.138, 2.194], [2.463, 9.895, 0.166], [5.806, 9.693, 7.907], [7.199, 2.332, 6.155], [6.828, 7.078, 10.316], [8.926, 6.522, 2.285], [2.31, 7.906, 4.777], [2.273, 10.574, 5.086], [0.25, 4.339, 6.195], [3.002, 5.085, 0.53], [8.352, 8.844, 3.276], [10.327, 7.055, 7.599], [7.923, 8.149, 7.32], [1.652, 0.969, 8.915], [9.115, 7.08, 5.092], [2.743, 5.486, 6.046], [6.81, 2.902, 1.458], [0.341, 9.63, 1.59], [3.219, 9.396, 8.281], [2.102, 2.528, 0.486], [4.931, 3.308, 6.826]], "Sc": [[9.943, 4.278, 7.885], [6.642, 6.341, 8.551], [7.607, 3.381, 10.316], [2.137, 1.488, 3.854]], "Si": [[0.254, 7.548, 9.086], [8.353, 7.273, 3.629], [7.653, 9.987, 2.361], [1.007, 2.091, 9.927], [10.328, 0.597, 1.674], [9.514, 6.088, 0.816], [3.375, 3.5, 0.426], [6.05, 8.215, 0.557], [5.686, 3.543, 2.412], [2.014, 9.995, 9.187], [5.7, 2.594, 5.531], [8.944, 6.982, 6.706], [5.52, 6.499, 3.01], [5.728, 10.343, 4.615], [7.188, 9.601, 7.113], [7.586, 1.811, 7.657], [1.614, 4.451, 5.352], [1.892, 9.141, 1.465], [2.777, 6.366, 4.657], [4.673, 8.737, 8.596], [2.934, 9.327, 4.365], [1.801, 6.167, 0.496], [5.244, 3.24, 8.444]]}}, "run_times": ["a learned potential's quench at 7 K/ps in LAMMPS, 4 melts to a run, 4 runs (398 to 400 atoms): 3,362 to 3,543 s each on 4 vCPUs (AMD EPYC).", "a learned potential's quench of 6 small cells in LAMMPS (79 atoms): 186 s on 4 vCPUs (AMD EPYC).", "r²SCAN relaxation, 6 runs (79 atoms): 48 to 94 s each on 16 vCPUs (Intel Xeon).", "r²SCAN single point, 6 runs (79 atoms): 8 to 13 s each on 16 vCPUs (Intel Xeon).", "HSE06 single point, 6 runs (79 atoms): 23 to 32 s each on 16 vCPUs (Intel Xeon)."]}